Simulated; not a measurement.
{"film": "amorphous InGaZnO₄ of low density (5.24 g/cm³)", "defect": "one H in an oxygen vacancy", "series": "Single H atoms in oxygen vacancies in amorphous InGaZnO₄ of low density (5.24 g/cm³), from site to site", "method": "Plane-wave PAW DFT in our DFT code, at the one k-point (¼, ¼, ¼) and at the film's own fixed lattice. r²SCAN found the structures, with the middle of a smooth cutoff at 330 eV in the searches and then at 540 eV. HSE06, DD-PBE0 and HISS are single points at those structures, at 510 eV. DD-PBE0 has 1/ε∞ = 0.307 of exact exchange, by the film's calculated ε∞, and HISS is a double range-separated hybrid. An even number of electrons was relaxed without spin, and then tested for a lower magnetic state in r²SCAN, but in the hybrids only at saddles with a narrow gap. \"HSE06, relaxed\" is no single point, but has each structure converged again in HSE06. At each charge DFT relaxed starting structures about the site, and for a full shell that stayed there a learned potential proposed more. The lowest form at the site was taken, which needn't be the lowest in the cell. Where hops were searched, it then settled, step by step, into any lower minimum that it reaches with its electrons kept, either over less than 0.2 eV or, if that minimum is no hop away, by a way no higher than its lowest hop. Values are for the settled form unless they say otherwise. Only forms with the H on metal were searched, and a hydroxyl beside trapped electrons may lie lower. Further electrons count as the defect's if a metal within 4.2 Å of the H has a good share of them, so their trap may be a new bond beside it. Some starts at −1 moved metals or an O by 1 to 3 Å to make room for one, and how fast such a form arises is unknown. The learned potential followed up only the first round of those starts, and only where that gave a new or lower form. A hop moves an O or H by over 1.5 Å to another site, or changes what an H is bonded to. It keeps any trapped electrons at every minimum and saddle on its way, and in r²SCAN has a barrier back of at least 0.15 eV. Its barrier is r²SCAN's highest saddle over the start, with no zero-point energy or correction for images. Where it has several, those within 0.1 eV of that one were tested too, and some lower ones, as where its prefactor is large. Its rate adds the waiting time over any of them that lengthens the wait by a quarter or more in some method. An untested one may still be the slowest. A rate is along that one way, and counts no time in any minimum but the start. A hop's end may fall further. A single hop may be undone, so these aren't the activation energies of diffusion. Climbing-image nudged elastic bands (NEBs) ran towards the likeliest neighbouring minima. A saddle was sought at each hump, and any that converged was relaxed down both sides, until saddles, or NEBs with no hump, joined the two ends, or a few rounds had run. The lowest hops found are given, with each sort of end in turn. Rates are from harmonic transition-state theory with quantum modes and no thermal expansion, times Skodje and Truhlar's tunnelling factor for a parabolic barrier. A prefactor is one saddle's rate divided by exp(−barrier/kT), so it includes the zero-point energy, which the barrier leaves out. Every method's rate has r²SCAN's prefactor, in which any other mode within 15 cm⁻¹ of zero counts as 15. The modes are the whole cell's, at the lower cutoff. Structures and charges are r²SCAN's. In, Ga and Zn count as bonded to O within 2.65, 2.35 and 2.5 Å, and to H within 2.45, 2.2 and 2.25. A bond to O is broken or made if it passes that by 0.15 Å on both sides. Coordinates are in Å from the O, the vacant site, the H or the middle of two H.", "film's_making": "The film is modelled by 8 cubic, periodic and stoichiometric cells of 168 atoms, with no surface and no hydrogen of their own. A learned potential cooled each from a melt, at 10 K/ps from 1,900 to 700 K, in a swollen box that it then released, which left it less dense, with wider voids. r²SCAN relaxed the cells to zero pressure, though a cube keeps a shear stress of about 1 GPa, and aged them: it put a vacancy (neutral, and +2) or a proton at each O, or a hydride beside each metal atom, relaxed, undid that and relaxed again, and kept any form that was over 0.04 eV lower with no O–O or metal–metal bond. A wider search can still find lower ones. A sputtered or ALD film isn't made so, and its structure may differ.", "known_errors": "At 34 sites r²SCAN's search was repeated with twice the effort and another seed. Of their 50 lowest barriers, 37 stayed within 0.05 eV. The rest moved by a median of 24%, and three several-fold, mostly as the defect began in another form. At the full cutoff and with opposite finite differences, 12 hops' r²SCAN prefactors moved by 0.08 of a decade (root mean square; 20%), but the harmonic approximation itself wasn't tested. Converged again in cells eight times as large, in r²SCAN at the lower cutoff, 61 barriers moved by 0.10 eV (root mean square; 12% of their mean), and most where the defect rearranges the film widely. Nine more had saddles whose filled level lay over r²SCAN's conduction edge or within 0.3 eV of it, and at least four of those ionised. Even with their electrons kept at the defect, the nine fell by 25% on average (17% in HSE06 at those structures), and two by over 75%. At the same structures, 31 r²SCAN barriers differed in VASP by 0.05 eV (root mean square; 6%). Against the RPA at the same structures, 36 barriers of defects with H were on average 12% lower in r²SCAN, and 7 to 8% in HSE06 and DD-PBE0, while HISS's scattered by 12%. For 24 of bare vacancies, the root mean square difference was 5% in HSE06 and DD-PBE0, 10% in r²SCAN and 14% in HISS.", "lab_check": "We found no measured barrier or rate that is known to be this defect's, so these values are unchecked. Models of films' anneals and transistors' drift that were built on like calculations have missed their tests against measurements.", "cell": {"atoms": "In24 Ga24 Zn24 O96", "side_Å": 13.11, "film's_density_g/cm³": 5.24}, "site": "cell 2, site 101 (InGa2Zn), an O that was chosen at random, apart from its cell's others", "charges": [{"charge": "+1", "start": {"vacant_O_site_in_the_perfect_film": {"its_metals_(and_how_many_O_each_has)": "Ga at 1.89 Å (4 O), Ga at 1.91 Å (5 O), Zn at 2.04 Å (4 O), In at 2.42 Å (5 O)", "Bader_charge_e": -1.31, "electron's_potential_energy_over_the_mean_at_O_eV": -0.69}, "hydrogen_is": "H on metal", "hydrogen": [{"nearest_O_Å": 2.704, "its_metals": "Ga at 1.67 Å (3 O), Zn at 1.89 Å (3 O)", "Bader_charge_e": -0.47}]}, "search": "62 relaxations at neighbouring places, 33 NEBs and 33 saddles", "hops": [{"hop": "from H on metal to a hydroxyl", "saddles_on_the_way": 1, "H_moves_Å": [2.37], "film's_change": {"furthest_move": "O by 0.83 Å", "move_over_0.5_Å": "1 O and 1 Zn", "bonds_broken": "1 Zn–O", "bonds_made": "1 Zn–O"}, "saddle": {"its_unstable_mode_moves_most": "H", "hydrogen": [{"nearest_O_Å": 1.344, "next_O_Å": 2.94, "between_those_O_Å": 2.9, "nearest_O's_metals": "Ga at 1.84 Å (4 O), In at 2.04 Å (4 O)", "its_metals": "Ga at 1.82 Å (3 O), Zn at 1.97 Å (3 O)", "Bader_charge_e": -0.03}], "imaginary_wavenumber_cm⁻¹": 1180}, "end": {"hydrogen_is": "a hydroxyl", "hydrogen": [{"nearest_O_Å": 1.006, "next_O_Å": 1.66, "between_those_O_Å": 2.62, "nearest_O's_metals": "Ga at 2.00 Å (4 O), In at 2.08 Å (4 O)", "Bader_charge_e": 0.62}], "trapped_electrons": {"of_the_highest_filled_level": "Ga with 3 O has 21% (and gains 0.73 e), Zn with 3 O has 16% (and gains 0.38 e)", "closest_of_those_metals": "Ga–Zn at 2.62 Å, against 3.36 in the perfect film"}}, "end_over_the_start_eV": {"r²SCAN": -0.21, "HSE06": -0.24, "DD-PBE0": -0.15, "HISS": 0.02}, "barrier_eV": {"r²SCAN": 0.98, "HSE06": 1.0, "DD-PBE0": 1.05, "HISS": 1.17}, "barrier's_range_across_methods": {"eV": 0.19, "percent_of_their_mean": 18}, "zero-point_change_eV": -0.07, "rates": {"100 °C": {"prefactor_THz": 160.0, "log10_of_the_rate_per_second": {"r²SCAN": 0.9, "HSE06": 0.7, "DD-PBE0": 0.0, "HISS": -1.7}, "range_in_decades": 2.6, "H's_rate_over_D's": 3.1}, "250 °C": {"prefactor_THz": 64.0, "log10_of_the_rate_per_second": {"r²SCAN": 4.3, "HSE06": 4.2, "DD-PBE0": 3.7, "HISS": 2.5}, "range_in_decades": 1.8, "H's_rate_over_D's": 2.0}, "400 °C": {"prefactor_THz": 45.0, "log10_of_the_rate_per_second": {"r²SCAN": 6.3, "HSE06": 6.2, "DD-PBE0": 5.8, "HISS": 4.9}, "range_in_decades": 1.4, "H's_rate_over_D's": 1.7}}}, {"hop": "from H on metal to a hydroxyl", "saddles_on_the_way": 1, "H_moves_Å": [1.65], "film's_change": {"furthest_move": "O by 1.08 Å", "move_over_0.5_Å": "4 O and 1 Zn", "bonds_broken": "3 In–O and 1 Ga–O", "bonds_made": "1 In–O and 1 Zn–O"}, "saddle": {"its_unstable_mode_moves_most": "H", "hydrogen": [{"nearest_O_Å": 1.486, "its_metals": "Ga at 1.90 Å (3 O)", "Bader_charge_e": -0.02}], "imaginary_wavenumber_cm⁻¹": 1324}, "end": {"hydrogen_is": "a hydroxyl", "hydrogen": [{"nearest_O_Å": 0.969, "next_O_Å": 2.86, "between_those_O_Å": 2.87, "nearest_O's_metals": "Zn at 2.01 Å (4 O), In at 2.16 Å (5 O)", "Bader_charge_e": 0.55}], "trapped_electrons": {"of_the_highest_filled_level": "Ga with 3 O has 24% (and gains 0.84 e), Ga with 4 O has 8% (and gains 0.21 e)", "closest_of_those_metals": "Ga–Ga at 2.86 Å, against 3.16 in the perfect film"}}, "end_over_the_start_eV": {"r²SCAN": 0.23, "HSE06": 0.21, "DD-PBE0": 0.27, "HISS": 0.35}, "barrier_eV": {"r²SCAN": 1.32, "HSE06": 1.38, "DD-PBE0": 1.45, "HISS": 1.56}, "barrier's_range_across_methods": {"eV": 0.24, "percent_of_their_mean": 17}, "zero-point_change_eV": -0.07, "rates": {"100 °C": {"prefactor_THz": 630.0, "log10_of_the_rate_per_second": {"r²SCAN": -3.1, "HSE06": -3.8, "DD-PBE0": -4.8, "HISS": -6.3}, "range_in_decades": 3.2, "H's_rate_over_D's": 4.6}, "250 °C": {"prefactor_THz": 190.0, "log10_of_the_rate_per_second": {"r²SCAN": 1.5, "HSE06": 1.0, "DD-PBE0": 0.3, "HISS": -0.8}, "range_in_decades": 2.3, "H's_rate_over_D's": 2.3}, "400 °C": {"prefactor_THz": 120.0, "log10_of_the_rate_per_second": {"r²SCAN": 4.2, "HSE06": 3.8, "DD-PBE0": 3.2, "HISS": 2.4}, "range_in_decades": 1.8, "H's_rate_over_D's": 1.9}}}, {"hop": "H moves among the metals", "saddles_on_the_way": 4, "H_moves_Å": [2.52], "film's_change": {"furthest_move": "O by 1.85 Å", "move_over_0.5_Å": "10 O, 6 Zn, 2 Ga and 1 In", "bonds_broken": "2 In–O, 1 Ga–O and 5 Zn–O", "bonds_made": "4 In–O, 4 Ga–O and 3 Zn–O"}, "saddle": {"its_unstable_mode_moves_most": "Zn", "hydrogen": [{"nearest_O_Å": 2.489, "its_metals": "Zn at 1.74 Å (3 O), Zn at 1.81 Å (3 O)", "Bader_charge_e": -0.45}], "imaginary_wavenumber_cm⁻¹": 93}, "end": {"hydrogen_is": "H on metal", "hydrogen": [{"nearest_O_Å": 2.484, "Bader_charge_e": -0.43}]}, "end_over_the_start_eV": {"r²SCAN": 0.09, "HSE06": 0.26, "DD-PBE0": 0.35, "HISS": 0.54}, "barrier's_range_across_methods": {"eV": 0.25, "percent_of_their_mean": 14}, "zero-point_change_eV": -0.05, "rates": {"100 °C": {"prefactor_THz": 85.0, "log10_of_the_rate_per_second": {"r²SCAN": -8.0, "HSE06": -8.8, "DD-PBE0": -9.3, "HISS": -11.3}, "range_in_decades": 3.3, "H's_rate_over_D's": 1.1}, "250 °C": {"prefactor_THz": 70.0, "log10_of_the_rate_per_second": {"r²SCAN": -1.8, "HSE06": -2.4, "DD-PBE0": -2.8, "HISS": -4.1}, "range_in_decades": 2.4, "H's_rate_over_D's": 1.1}, "400 °C": {"prefactor_THz": 64.0, "log10_of_the_rate_per_second": {"r²SCAN": 1.7, "HSE06": 1.2, "DD-PBE0": 0.9, "HISS": -0.2}, "range_in_decades": 1.8, "H's_rate_over_D's": 1.1}}}], "notes": ["At the start, relaxing in HSE06 led to another structure, with a move of 0.6 Å, so that has no value."]}], "note_on_the_runs": "A run of rough relaxations has up to four, with the time of all and the steps of the longest.", "run_times": ["rough r²SCAN relaxations of a search, in our DFT code, 25 runs (168 atoms): 247 to 668 s each on 8 vCPUs (AMD EPYC, Intel Xeon).", "rough r²SCAN bands, with their saddles and descents, in our DFT code, 33 runs (168 atoms): 146 to 2,075 s each on 8 vCPUs (AMD EPYC, Intel Xeon).", "r²SCAN saddle search and single point, in our DFT code, 3 runs (168 atoms): 299 to 324 s each on 8 vCPUs (AMD EPYC, Intel Xeon).", "single points in HSE06, DD-PBE0, HISS, with the search for lower states, in our DFT code, 6 runs (168 atoms): 38 to 63 s each on one H200.", "HSE06 saddle search and single point, in our DFT code, 3 runs (168 atoms): 28 to 38 s each on one H200.", "r²SCAN relaxation and single point, in our DFT code, 3 runs (168 atoms): 218 to 325 s each on 8 vCPUs (AMD EPYC).", "HSE06 relaxation and single point, in our DFT code, 3 runs (168 atoms): 26 to 32 s each on one H200.", "the whole cell's rough r²SCAN force constants, by finite differences, in our DFT code, 3 runs (168 atoms): 191 to 429 s each on one H200.", "the whole cell's rough r²SCAN force constants, by finite differences, in our DFT code (168 atoms): 185 s on one H100."]}